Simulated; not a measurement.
{"series": "Adsorption of ethyl compounds, EtX, on hydroxylated bixbyite In₂O₃(111), with 3.4 bridging OH per nm²", "what_changes": "the head group X", "about": "These values are gathered from the members' own records, and the series may have further members that aren't given here. A pair of members is compared in the methods that have both. The methods disagree on it if two put it in opposite orders, each by more than any stated margin, and it's otherwise too close to tell if one is within that margin. Signs are counted likewise. A percentage is null where the mean size is within the margin. Agreement between methods doesn't show that they're right.", "quantities": [{"quantity": "adsorption energy, in eV", "methods_and_checks": ["Plane-wave PAW DFT, with one adsorbate in a periodic slab's cell. A learned potential proposed the poses, r²SCAN+rVV10 relaxed the best, and the other functionals took its lowest structure, which they relaxed again on metals and left as it was elsewhere, so another form may be lower in them. Each value is for the lowest structure found in which the adsorbate stays whole, counted from the clean slab and the free adsorbate, and is negative for binding. A member that reacted in every start, or in effect in its lowest structure, is missing. Reactions weren't searched for and no barrier was calculated, so a member with no remark on a lower product may be only metastable too. Members can also differ in their cell, as each one's coverage shows, and unlike surfaces in their slab's thickness and in how fully they're ended."], "members": [{"member": "C2H6", "note": "0.6 per nm²; no bond to the surface; its class is unchecked against measurements", "r²SCAN+rVV10": -0.39, "rev-vdW-DF2": -0.28, "RPBE-D3": -0.31, "HSE06-D3": -0.41, "ωB97M-V": -0.4}, {"member": "EtOH", "note": "0.6 per nm²; O bonded to the surface's In at 2.26 Å, hydrogen-bonded; its class is unchecked against measurements", "r²SCAN+rVV10": -1.3, "rev-vdW-DF2": -1.1, "RPBE-D3": -0.99, "HSE06-D3": -1.26, "ωB97M-V": -1.24}, {"member": "EtSH", "note": "0.6 per nm²; S bonded to the surface's In at 2.80 Å; the search also met a lower product of a reaction, at -1.43 eV in r²SCAN+rVV10; its class is unchecked against measurements", "r²SCAN+rVV10": -0.84, "rev-vdW-DF2": -0.69, "RPBE-D3": -0.71, "HSE06-D3": -0.87, "ωB97M-V": -0.81}], "agreement": {"margin": 0.05, "all methods": {"on_each_member's_sign": {"agree": 3, "disagree": 0}, "on_each_pair's_order": {"agree": 3, "disagree": 0}}, "rev-vdW-DF2 against r²SCAN+rVV10": {"on_each_member's_sign": {"agree": 3, "disagree": 0}, "on_each_pair's_order": {"agree": 3, "disagree": 0}, "mean_difference": 0.153, "mean_absolute_difference_as_percent_of_the_mean_size": 18.2, "mean_absolute_difference_in_changes_between_members_as_percent_of_their_mean_size": 9.9}, "RPBE-D3 against r²SCAN+rVV10": {"on_each_member's_sign": {"agree": 3, "disagree": 0}, "on_each_pair's_order": {"agree": 3, "disagree": 0}, "mean_difference": 0.173, "mean_absolute_difference_as_percent_of_the_mean_size": 20.6, "mean_absolute_difference_in_changes_between_members_as_percent_of_their_mean_size": 25.3}, "HSE06-D3 against r²SCAN+rVV10": {"on_each_member's_sign": {"agree": 3, "disagree": 0}, "on_each_pair's_order": {"agree": 3, "disagree": 0}, "mean_difference": -0.00333, "mean_absolute_difference_as_percent_of_the_mean_size": 3.6, "mean_absolute_difference_in_changes_between_members_as_percent_of_their_mean_size": 7.7}, "ωB97M-V against r²SCAN+rVV10": {"on_each_member's_sign": {"agree": 3, "disagree": 0}, "on_each_pair's_order": {"agree": 3, "disagree": 0}, "mean_difference": 0.0267, "mean_absolute_difference_as_percent_of_the_mean_size": 4.0, "mean_absolute_difference_in_changes_between_members_as_percent_of_their_mean_size": 7.7}}}]}